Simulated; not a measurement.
{"series": "Fe clusters on Ru(0001), with a quarter layer of O in hcp hollows (2×2)", "what_changes": "the number of atoms", "about": "These values are gathered from the members' own records, and the series may have further members that aren't given here. A pair of members is compared in the methods that have both. The methods disagree on it if two put it in opposite orders, each by more than any stated margin, and it's otherwise too close to tell if one is within that margin. Signs are counted likewise. A percentage is null where the mean size is within the margin. Agreement between methods doesn't show that they're right.", "quantities": [{"quantity": "energy per atom over the bulk metal, in eV", "methods_and_checks": ["Slab DFT in our DFT code, on the lowest flat and heaped clusters that a search with learned potentials and DFT found. Each semilocal method relaxed those, and any hybrid's or VASP's values are single points. A positive binding is a gain. One that breaks or much stretches a bond of the slab counts as reacted, and is used only where no other was found, or where most clusters react. A cluster is heaped if an atom sits on top of others, or stands over 1.2 Å above one and clearly further from the slab, so an upright one counts. Any other is called flat, and can be tilted, puckered or even three-dimensional. Either may be a saddle. This method missed our own marks against measurements. In r²SCAN+rVV10, dimers' binding on metals had a median error of 47% (0.09 eV; always guessing the measured median gives 34%), too strong in 6 of 14, with the right sign in 10 of 11 changes over 0.1 eV. Lone atoms' binding, nearly all on metals, had a median error of 26% (0.53 eV; always guessing the measured median gives 15%), too strong in 21 of 26, with the right sign in 48 of 62 changes over 0.1 eV. Whether the flat cluster of six is the lower gave the observed wetting in 50 of 59 pairs, and wrongly said 'wets' in 9 and 'does not wet' in 0, while guessing that metals alone are wetted gets 50. No nitride, silica or passivated face was among these. The search can miss a form's lowest cluster, and the slab, its mesh or a sheet's cell can be too small. A search of twice the effort from another seed, on 25 random pairs whose surface mostly stays intact, ended over 0.1 eV lower for 8 of 129 structures and as much higher for 1 (by at most 1.2 eV, or 11% of that one's binding against free atoms). It found 6 forms that the first hadn't, and missed 3. With a denser mesh (and a metal one layer thicker) or a wider sheet, the binding per atom of 12 clusters of four against free atoms moved by at most 0.09 eV (2%). Heaped less flat moved by at most 0.11 eV (10% of its mean size), but for one case whose new search missed the lowest heap, by 2.0 eV."], "members": [{"member": "2 atoms", "note": "The surface reacts, and a lower structure may well have been missed.", "r²SCAN+rVV10": 0.44, "RPBE": 0.4}, {"member": "3 atoms", "note": "The surface reacts, and a lower structure may well have been missed.", "r²SCAN+rVV10": 0.25, "RPBE": 0.33}], "agreement": {"margin": 0.04, "RPBE against r²SCAN+rVV10": {"on_each_member's_sign": {"agree": 2, "disagree": 0}, "on_each_pair's_order": {"agree": 1, "disagree": 0}, "mean_difference": 0.02, "mean_absolute_difference_as_percent_of_the_mean_size": 17.4, "mean_absolute_difference_in_changes_between_members_as_percent_of_their_mean_size": 63.2}}}]}